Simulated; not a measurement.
{"formula": "HfO(SO4)", "space_group": "C2/c", "property": "effective masses", "method": {"name": "r²SCAN without spin–orbit coupling or phonons, as the bare bands' conductivity masses, averaged over each edge's carriers at 300 K", "program": "The DFT code and BoltzTraP2 26.3.1", "known_error": "We have no test on bands as narrow as its holes', whose masses depend strongly on the functional, and whose real carriers often hop as small polarons, while in our tests the electrons' masses of 12 semiconductors were 8% off HSE06's."}, "notes": ["A carrier's mass is the harmonic mean over directions.", "The distance to the next band is the least at one k-point, among the states within 0.1 eV of the edge.", "Values are capped at 50 mₑ. A heavier mass is only rough, and the interpolation's noise can make it far too light.", "Coordinates of k are in the reciprocal axes of the conventional cell.", "The remaining notes are on the crystal's structure and ground state.", "The gap in r²SCAN is typically 20 to 30% too narrow, by our tests."], "caution": "The crystal's structure or ground state is in some doubt; see the notes after the results.", "structure": {"cell": {"a": 5.334, "b": 14.388, "c": 9.853, "beta": 91.62}, "sites": [["Hf", "4c", 0.25, 0.25, 0], ["Hf", "4e", 0, 0.0835, 0.25], ["S", "8f", 0.2525, 0.1077, 0.5708], ["O", "8f", -0.0029, 0.3498, 0.416], ["O", "8f", 0.0627, 0.1817, 0.5902], ["O", "8f", 0.2129, 0.1692, 0.1609], ["O", "8f", 0.2199, 0.066, 0.4338], ["O", "8f", 0.2278, 0.0367, 0.6747]], "relaxed_in": "r²SCAN", "starting_structure": "a guess, made by putting other elements into another crystal's structure, and relaxing or resizing it with learned potentials"}, "values": {"electron_mass_mₑ": 2.4, "electron_masses_by_direction_mₑ": {"along a": 0.86, "along b": 18, "normal to the ab plane": "over 50"}, "electron_density_of_states_mass_mₑ": 6.6, "effective_density_of_conduction_states_at_300_K_per_cm3": 4.2e+20, "conduction_bottom_at": "Γ", "distance_to_the_next_conduction_band_eV": 0.0, "hole_mass_mₑ": 4.4, "hole_masses_by_direction_mₑ": {"along [10−1]": 1.5, "along b": "over 50", "at 28° from the normal to the bc plane": "over 50"}, "hole_density_of_states_mass_mₑ": 11, "effective_density_of_valence_states_at_300_K_per_cm3": 9.2e+20, "valence_top_at": "zone-boundary point k = (0, 1, 0)", "distance_to_the_next_valence_band_eV": 0.07}, "ground_state": {"method": "r²SCAN", "program": "dft", "energy_above_hull_meV_per_atom": 18, "magnetic_order": "none"}, "notes_on_the_results": {"notes": ["Electrons, whose edge lies at Γ: 0.86 mₑ along a, 17.8 along b and 79 normal to the ab plane, with a harmonic mean of 2.43. Their density-of-states mass, with all bands and valleys, is 6.58 mₑ. At the edge's own wavevector, the next band lies 0.01 eV higher. Among the states within 0.1 eV of the edge, that vertical distance falls to zero.", "Holes, whose edge lies at the zone-boundary point k = (0, 1, 0): 1.52 mₑ along [10−1], 93 along b and 150 at 28° from the normal to the bc plane, with a harmonic mean of 4.45. Their density-of-states mass, with all bands and valleys, is 11.1 mₑ. At the edge's own wavevector, the next band lies 0.24 eV lower. Among the states within 0.1 eV of the edge, that vertical distance falls to about 0.07 eV.", "The remaining notes are on the crystal's structure and ground state.", "Another structure of this formula, one built by analogy with a form of TiSO₅, in space group Pnma, lies 10 meV per atom below the crystal."]}, "run_times": {"this_property": ["r²SCAN single point with band energies, 5 runs (28 atoms, 30 k-points): from 12 s (bands at 47 k-points) to 66 s (bands at 281 k-points) on 16 vCPUs (AMD EPYC), summing to 3.2 min.", "BoltzTraP2, band interpolation and Boltzmann transport (28 atoms, 6 bands, 557 irreducible k-points): 6 s on 4 vCPUs (AMD EPYC).", "Together these used 52 vCPU-minutes."]}}